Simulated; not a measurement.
{"series": "Guests at the Σ3 (110) twist boundary of Mo (bcc)", "what_changes": "the guest", "about": "These values are gathered from the members' own records, and the series may have further members that aren't given here. A pair of members is compared in the methods that have both. The methods disagree on it if two put it in opposite orders, each by more than any stated margin, and it's otherwise too close to tell if one is within that margin. Signs are counted likewise. A percentage is null where the mean size is within the margin. Agreement between methods doesn't show that they're right.", "quantities": [{"quantity": "segregation energy, in eV: the guest's lowest form at the boundary less its lowest in the bulk, so negative where it's bound", "methods_and_checks": [{"for": ["H", "B", "C", "N", "O", "F", "Mg", "Al", "Si", "P", "S", "Cl", "Ar", "Ca", "Sc", "Ti", "Ni", "Cu", "Zn", "Ga", "Ge", "As", "Y", "Zr", "Nb", "Ru", "Rh", "Pd", "Ag", "In", "Sn", "Sb", "Hf", "Ta", "W", "Re", "Au", "Bi"], "about": "r²SCAN relaxations, from a learned potential's search, with the other methods as single points on those structures, scaled to their own lattices. They're at 0 K, with one guest in a small periodic cell. In our tests on 14 cases in metals, twice the area moved the lowest segregation energy by 0.04 eV on average (6% of the mean size, and at most 0.20 eV), and the change in the work of separation by 0.05 eV on average (5% of the mean size, and at most 0.39 eV). Harder searches on other potentials found a form over 0.05 eV lower, in the bulk or at the boundary, in none of 40 random cases, and on the faces in 1 of 40. This sort missed its lab check, of segregation energies in metals. Differences between guests' enthalpies in one metal were off by 0.43 eV, or 139% of their measured size. The median of three of our higher-energy boundaries stood for a polycrystal. Ours is the lowest site's energy at 0 K, while a measurement is made hot, and averages over many sites."}, {"for": ["Cr", "Mn"], "about": "r²SCAN relaxations, from a learned potential's search, with the other methods as single points on those structures, scaled to their own lattices. They're at 0 K, with one guest in a small periodic cell. In our tests on 14 cases in metals, twice the area moved the lowest segregation energy by 0.04 eV on average (6% of the mean size, and at most 0.20 eV), and the change in the work of separation by 0.05 eV on average (5% of the mean size, and at most 0.39 eV). Harder searches on other potentials found a form over 0.05 eV lower, in the bulk or at the boundary, in none of 40 random cases, and on the faces in 1 of 40. This sort missed its lab check, of segregation energies in metals. Differences between guests' enthalpies in one metal were off by 0.43 eV, or 139% of their measured size. The median of three of our higher-energy boundaries stood for a polycrystal. Ours is the lowest site's energy at 0 K, while a measurement is made hot, and averages over many sites."}], "members": [{"member": "H", "r²SCAN": -0.56, "PBEsol": -0.59, "RPBE": -0.52}, {"member": "B", "r²SCAN": -1.27, "PBEsol": -1.24, "RPBE": -1.17}, {"member": "C", "r²SCAN": -1.27, "PBEsol": -1.25, "RPBE": -1.17}, {"member": "N", "r²SCAN": -1.38, "PBEsol": -1.35, "RPBE": -1.26}, {"member": "O", "r²SCAN": -1.5, "PBEsol": -1.41, "RPBE": -1.27}, {"member": "F", "note": "In RPBE, at the boundary, there's no value. Another form or spin state lies over 0.05 eV below r²SCAN's lowest there, in that method.", "r²SCAN": -0.83, "PBEsol": -0.68}, {"member": "Mg", "r²SCAN": 0.03, "PBEsol": 0.07, "RPBE": 0.05}, {"member": "Al", "r²SCAN": 0.02, "PBEsol": 0.05, "RPBE": 0.03}, {"member": "Si", "r²SCAN": -0.13, "PBEsol": -0.11, "RPBE": -0.13}, {"member": "P", "r²SCAN": -0.43, "PBEsol": -0.38, "RPBE": -0.41}, {"member": "S", "r²SCAN": -0.63, "PBEsol": -0.53, "RPBE": -0.52}, {"member": "Cl", "r²SCAN": -0.61, "PBEsol": -0.51, "RPBE": -0.53}, {"member": "Ar", "r²SCAN": -0.66, "PBEsol": -0.48, "RPBE": -0.5}, {"member": "Ca", "r²SCAN": -0.07, "PBEsol": 0.0, "RPBE": -0.03}, {"member": "Sc", "r²SCAN": 0.12, "PBEsol": 0.15, "RPBE": 0.12}, {"member": "Ti", "r²SCAN": 0.12, "PBEsol": 0.12, "RPBE": 0.12}, {"member": "Cr", "r²SCAN": -0.05, "PBEsol": -0.05, "RPBE": -0.05}, {"member": "Mn", "r²SCAN": -0.06, "PBEsol": -0.14, "RPBE": -0.1}, {"member": "Ni", "r²SCAN": -0.4, "PBEsol": -0.38, "RPBE": -0.36}, {"member": "Cu", "r²SCAN": -0.29, "PBEsol": -0.25, "RPBE": -0.25}, {"member": "Zn", "r²SCAN": -0.15, "PBEsol": -0.12, "RPBE": -0.12}, {"member": "Ga", "r²SCAN": -0.12, "PBEsol": -0.09, "RPBE": -0.1}, {"member": "Ge", "r²SCAN": -0.19, "PBEsol": -0.16, "RPBE": -0.17}, {"member": "As", "r²SCAN": -0.33, "PBEsol": -0.29, "RPBE": -0.3}, {"member": "Y", "r²SCAN": -0.1, "PBEsol": -0.04, "RPBE": -0.06}, {"member": "Zr", "r²SCAN": 0.02, "PBEsol": 0.04, "RPBE": 0.03}, {"member": "Nb", "r²SCAN": 0.05, "PBEsol": 0.05, "RPBE": 0.05}, {"member": "Ru", "r²SCAN": -0.42, "PBEsol": -0.4, "RPBE": -0.39}, {"member": "Rh", "r²SCAN": -0.51, "PBEsol": -0.48, "RPBE": -0.47}, {"member": "Pd", "r²SCAN": -0.47, "PBEsol": -0.44, "RPBE": -0.42}, {"member": "Ag", "r²SCAN": -0.33, "PBEsol": -0.3, "RPBE": -0.29}, {"member": "In", "r²SCAN": -0.13, "PBEsol": -0.1, "RPBE": -0.11}, {"member": "Sn", "r²SCAN": -0.14, "PBEsol": -0.12, "RPBE": -0.13}, {"member": "Sb", "r²SCAN": -0.2, "PBEsol": -0.19, "RPBE": -0.2}, {"member": "Hf", "r²SCAN": 0.04, "PBEsol": 0.06, "RPBE": 0.04}, {"member": "Ta", "r²SCAN": 0.06, "PBEsol": 0.06, "RPBE": 0.06}, {"member": "W", "r²SCAN": 0.01, "PBEsol": 0.01, "RPBE": 0.01}, {"member": "Re", "r²SCAN": -0.15, "PBEsol": -0.15, "RPBE": -0.15}, {"member": "Au", "r²SCAN": -0.46, "PBEsol": -0.43, "RPBE": -0.42}, {"member": "Bi", "r²SCAN": -0.32, "PBEsol": -0.29, "RPBE": -0.31}], "agreement": {"margin": 0.05, "PBEsol against r²SCAN": {"on_each_member's_sign": {"agree": 31, "disagree": 0, "too_close_to_tell": 9}, "on_each_pair's_order": {"agree": 677, "disagree": 2, "too_close_to_tell": 101}, "mean_difference": 0.0338, "mean_absolute_difference_as_percent_of_the_mean_size": 10.7, "mean_absolute_difference_in_changes_between_members_as_percent_of_their_mean_size": 9.8}, "RPBE against r²SCAN": {"on_each_member's_sign": {"agree": 31, "disagree": 0, "too_close_to_tell": 8}, "on_each_pair's_order": {"agree": 647, "disagree": 0, "too_close_to_tell": 94}, "mean_difference": 0.0374, "mean_absolute_difference_as_percent_of_the_mean_size": 11.2, "mean_absolute_difference_in_changes_between_members_as_percent_of_their_mean_size": 11.6}}}, {"quantity": "change in the ideal work of separation, in eV for each guest, when the boundary is parted into two free faces, with the guest in its lowest form on or just under either face", "methods_and_checks": [{"for": ["H", "B", "C", "N", "O", "F", "Mg", "Al", "Si", "P", "S", "Cl", "Ar", "Ca", "Sc", "Ti", "Ni", "Cu", "Zn", "Ga", "Ge", "As", "Y", "Zr", "Nb", "Ru", "Rh", "Pd", "Ag", "In", "Sn", "Sb", "Hf", "Ta", "W", "Re", "Au", "Bi"], "about": "r²SCAN relaxations, from a learned potential's search, with the other methods as single points on those structures, scaled to their own lattices. They're at 0 K, with one guest in a small periodic cell. In our tests on 14 cases in metals, twice the area moved the lowest segregation energy by 0.04 eV on average (6% of the mean size, and at most 0.20 eV), and the change in the work of separation by 0.05 eV on average (5% of the mean size, and at most 0.39 eV). Harder searches on other potentials found a form over 0.05 eV lower, in the bulk or at the boundary, in none of 40 random cases, and on the faces in 1 of 40. This sort passed its lab check, of the sign of a guest's effect on cohesion in metals. Most of those measurements are loose, and the size of the change is unchecked."}, {"for": ["Cr", "Mn"], "about": "r²SCAN relaxations, from a learned potential's search, with the other methods as single points on those structures, scaled to their own lattices. They're at 0 K, with one guest in a small periodic cell. In our tests on 14 cases in metals, twice the area moved the lowest segregation energy by 0.04 eV on average (6% of the mean size, and at most 0.20 eV), and the change in the work of separation by 0.05 eV on average (5% of the mean size, and at most 0.39 eV). Harder searches on other potentials found a form over 0.05 eV lower, in the bulk or at the boundary, in none of 40 random cases, and on the faces in 1 of 40. This sort passed its lab check, of the sign of a guest's effect on cohesion in metals. Most of those measurements are loose, and the size of the change is unchecked."}], "members": [{"member": "H", "r²SCAN": -0.83, "PBEsol": -0.76, "RPBE": -0.79}, {"member": "B", "r²SCAN": -0.45, "PBEsol": -0.37, "RPBE": -0.32}, {"member": "C", "r²SCAN": -0.43, "PBEsol": -0.36, "RPBE": -0.39}, {"member": "N", "r²SCAN": -1.11, "PBEsol": -0.98, "RPBE": -1.19}, {"member": "O", "r²SCAN": -2.61, "PBEsol": -2.63, "RPBE": -2.76}, {"member": "F", "note": "In RPBE, at the boundary, there's no value. Another form or spin state lies over 0.05 eV below r²SCAN's lowest there, in that method.", "r²SCAN": -4.44, "PBEsol": -4.55}, {"member": "Mg", "r²SCAN": -1.31, "PBEsol": -1.4, "RPBE": -1.25}, {"member": "Al", "r²SCAN": -0.8, "PBEsol": -0.84, "RPBE": -0.75}, {"member": "Si", "r²SCAN": -1.01, "PBEsol": -0.96, "RPBE": -0.94}, {"member": "P", "r²SCAN": -2.03, "PBEsol": -1.68, "RPBE": -1.93}, {"member": "S", "r²SCAN": -3.99, "PBEsol": -3.51, "RPBE": -3.77}, {"member": "Cl", "r²SCAN": -5.67, "PBEsol": -5.2, "RPBE": -5.39}, {"member": "Ar", "r²SCAN": -7.9, "PBEsol": -7.38, "RPBE": -7.93}, {"member": "Ca", "r²SCAN": -3.83, "PBEsol": -3.75, "RPBE": -3.64}, {"member": "Sc", "r²SCAN": -1.21, "PBEsol": -1.22, "RPBE": -1.13}, {"member": "Ti", "r²SCAN": -0.2, "PBEsol": -0.22, "RPBE": -0.19}, {"member": "Cr", "r²SCAN": -0.31, "PBEsol": 0.23, "RPBE": 0.04}, {"member": "Mn", "r²SCAN": -0.54, "PBEsol": -0.17, "RPBE": -0.35}, {"member": "Ni", "r²SCAN": -0.38, "PBEsol": -0.37, "RPBE": -0.4}, {"member": "Cu", "r²SCAN": -0.57, "PBEsol": -0.57, "RPBE": -0.61}, {"member": "Zn", "r²SCAN": -0.88, "PBEsol": -0.9, "RPBE": -0.92}, {"member": "Ga", "r²SCAN": -1.1, "PBEsol": -1.11, "RPBE": -1.1}, {"member": "Ge", "r²SCAN": -1.44, "PBEsol": -1.39, "RPBE": -1.38}, {"member": "As", "r²SCAN": -2.36, "PBEsol": -2.07, "RPBE": -2.26}, {"member": "Y", "r²SCAN": -2.62, "PBEsol": -2.56, "RPBE": -2.44}, {"member": "Zr", "r²SCAN": -1.05, "PBEsol": -1.04, "RPBE": -0.93}, {"member": "Nb", "r²SCAN": -0.24, "PBEsol": -0.23, "RPBE": -0.19}, {"member": "Ru", "r²SCAN": -0.19, "PBEsol": -0.16, "RPBE": -0.21}, {"member": "Rh", "r²SCAN": -0.43, "PBEsol": -0.4, "RPBE": -0.46}, {"member": "Pd", "r²SCAN": -0.86, "PBEsol": -0.67, "RPBE": -1.03}, {"member": "Ag", "r²SCAN": -1.57, "PBEsol": -1.41, "RPBE": -1.8}, {"member": "In", "r²SCAN": -2.05, "PBEsol": -2.08, "RPBE": -2.05}, {"member": "Sn", "r²SCAN": -2.23, "PBEsol": -2.21, "RPBE": -2.16}, {"member": "Sb", "r²SCAN": -2.55, "PBEsol": -2.47, "RPBE": -2.42}, {"member": "Hf", "r²SCAN": -0.72, "PBEsol": -0.77, "RPBE": -0.69}, {"member": "Ta", "r²SCAN": -0.04, "PBEsol": -0.08, "RPBE": -0.04}, {"member": "W", "r²SCAN": 0.0, "PBEsol": 0.0, "RPBE": 0.0}, {"member": "Re", "r²SCAN": 0.14, "PBEsol": 0.14, "RPBE": 0.12}, {"member": "Au", "r²SCAN": -1.28, "PBEsol": -1.22, "RPBE": -1.53}, {"member": "Bi", "r²SCAN": -3.83, "PBEsol": -3.64, "RPBE": -3.76}], "agreement": {"margin": 0.05, "PBEsol against r²SCAN": {"on_each_member's_sign": {"agree": 37, "disagree": 1, "too_close_to_tell": 2}, "on_each_pair's_order": {"agree": 732, "disagree": 17, "too_close_to_tell": 31}, "mean_difference": 0.099, "mean_absolute_difference_as_percent_of_the_mean_size": 7.4, "mean_absolute_difference_in_changes_between_members_as_percent_of_their_mean_size": 10.3}, "RPBE against r²SCAN": {"on_each_member's_sign": {"agree": 36, "disagree": 0, "too_close_to_tell": 3}, "on_each_pair's_order": {"agree": 701, "disagree": 10, "too_close_to_tell": 30}, "mean_difference": 0.0395, "mean_absolute_difference_as_percent_of_the_mean_size": 6.1, "mean_absolute_difference_in_changes_between_members_as_percent_of_their_mean_size": 8.3}}}]}